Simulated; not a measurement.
{"film": "amorphous Sn–Zn oxide (Sn:Zn = 1:1)", "defect": "an oxygen vacancy", "series": "Oxygen vacancies in amorphous Sn–Zn oxide (Sn:Zn = 1:1), from site to site", "method": "Plane-wave PAW DFT in our DFT code, at the one k-point (¼, ¼, ¼) and at the film's own fixed lattice. r²SCAN found the structures, with the middle of a smooth cutoff at 330 eV in the searches and then at 540 eV. HSE06, DD-PBE0 and HISS are single points at those structures, at 510 eV. DD-PBE0 has 1/ε∞ = 0.263 of exact exchange, by the film's calculated ε∞, and HISS is a double range-separated hybrid. An even number of electrons was relaxed without spin, and then tested for a lower magnetic state in r²SCAN, but in the hybrids only at saddles with a narrow gap. \"HSE06, relaxed\" is no single point, but has each structure converged again in HSE06. At each charge DFT relaxed starting structures about the site, and for a full shell that stayed there a learned potential proposed more. The lowest form at the site was taken, which needn't be the lowest in the cell. Where hops were searched, it then settled, step by step, into any lower minimum that it reaches with its electrons kept, either over less than 0.2 eV or, if that minimum is no hop away, by a way no higher than its lowest hop. Values are for the settled form unless they say otherwise. A vacancy lies at that O site of the perfect film which is left over when all O are matched to those by the least movement, so it can move while trapped electrons stay on some of the same metals. An ionised one often settles at another site, and its main level then includes that move. Annealing, which wasn't done, would let an ionised one find lower sites and the glass close up further about it, and so raise its levels. Where no other start held two electrons, some moved metals or an O by 1 to 3 Å to make room for them, and how fast such a form arises is unknown. A hop moves an O or H by over 1.5 Å to another site, or changes what an H is bonded to. It keeps any trapped electrons at every minimum and saddle on its way, and in r²SCAN has a barrier back of at least 0.15 eV. Its barrier is r²SCAN's highest saddle over the start, with no zero-point energy or correction for images. Where it has several, those within 0.1 eV of that one were tested too, and some lower ones, as where its prefactor is large. Its rate adds the waiting time over any of them that lengthens the wait by a quarter or more in some method. An untested one may still be the slowest. A rate is along that one way, and counts no time in any minimum but the start. A hop's end may fall further. A single hop may be undone, so these aren't the activation energies of diffusion. Climbing-image nudged elastic bands (NEBs) ran towards the likeliest neighbouring minima. A saddle was sought at each hump, and any that converged was relaxed down both sides, until saddles, or NEBs with no hump, joined the two ends, or a few rounds had run. The lowest hops found are given, with each sort of end in turn. Rates are from harmonic transition-state theory with quantum modes and no thermal expansion, times Skodje and Truhlar's tunnelling factor for a parabolic barrier. A prefactor is one saddle's rate divided by exp(−barrier/kT), so it includes the zero-point energy, which the barrier leaves out. Every method's rate has r²SCAN's prefactor, in which any other mode within 15 cm⁻¹ of zero counts as 15. The modes are the whole cell's, at the lower cutoff. Structures and charges are r²SCAN's. A metal counts as bonded to O and to H within 2.6 and 2.35 Å for Sn and 2.5 and 2.25 Å for Zn. A bond to O is broken or made if it passes that by 0.15 Å on both sides. Coordinates are in Å from the O, the vacant site, the H or the middle of two H.", "film's_making": "The film is modelled by 6 cubic and periodic cells of 155 atoms, with no surface and no hydrogen of their own. They're fully oxidised (Sn at +4, Zn at +2), so no cation dopes them, and they have no carriers. A learned potential cooled each from a melt, at 30 K/ps from 1,900 to 700 K, at no pressure. Its cations began mixed at random, and cells so small can't show whether they would separate. r²SCAN relaxed the cells to zero pressure, though a cube keeps a shear stress, mostly of 1 to 2 GPa, and aged them: it put a vacancy (neutral, and +2) or a proton at each O, or a hydride beside each metal atom, relaxed, undid that and relaxed again, and kept forms that were over 0.04 eV lower with no O–O or metal–metal bond. A wider search can still find lower ones. A sputtered or ALD film isn't made so, and its structure may differ.", "known_errors": "A random sample of defects was repeated, across some tens of amorphous oxides of In or Sn with various other cations. At the same structures, 55 r²SCAN barriers differed in VASP by 0.04 eV (root mean square; 5% of their mean). Against the RPA at the same structures, 227 barriers differed by 14% of their mean in r²SCAN, 8% in HSE06, 7% in DD-PBE0 and 18% in HISS (root mean squares). On average r²SCAN's were 7% lower, and HISS's 7% higher. The following tests are of the same methods in amorphous In–Ga–Zn oxides, and not in this film. At 34 sites r²SCAN's search was repeated with twice the effort and another seed. Of their 50 lowest barriers, 37 stayed within 0.05 eV. The rest moved by a median of 24%, and three several-fold, mostly as the defect began in another form. At the full cutoff and with opposite finite differences, 12 hops' r²SCAN prefactors moved by 0.08 of a decade (root mean square; 20%), but the harmonic approximation itself wasn't tested. Converged again in cells eight times as large, in r²SCAN at the lower cutoff, 61 barriers moved by 0.10 eV (root mean square; 12% of their mean), and most where the defect rearranges the film widely. Nine more had saddles whose filled level lay over r²SCAN's conduction edge or within 0.3 eV of it, and at least four of those ionised. Even with their electrons kept at the defect, the nine fell by 25% on average (17% in HSE06 at those structures), and two by over 75%. ", "lab_check": "Nothing that this method gives for defects in this film has been checked against measurements. Against six measured amorphous oxides with Sn or Mg, HSE06's gaps were on average 31% too narrow, and HISS's and DD-PBE0's 12 and 15% off (root mean squares). What follows is of the same method in oxides of In, Ga and Zn alone. We found no measured barrier or rate that is known to be this defect's, so these values are unchecked. Models of films' anneals and transistors' drift that were built on like calculations have missed their tests against measurements.", "cell": {"atoms": "Sn31 Zn31 O93", "side_Å": 12.52, "film's_density_g/cm³": 6.2}, "site": "cell 5, site 96 (Sn2Zn), an O that was chosen at random, apart from its cell's others", "charges": [{"charge": "+2", "start": {"vacant_O_site_in_the_perfect_film": {"its_metals_(and_how_many_O_each_has)": "Sn at 1.97 Å (5 O), Zn at 2.02 Å (4 O), Sn at 2.09 Å (6 O)", "Bader_charge_e": -1.26, "electron's_potential_energy_over_the_mean_at_O_eV": -0.49}}, "search": "12 relaxations at neighbouring places, 27 NEBs and 26 saddles", "hops": [{"hop": "the vacancy moves", "saddles_on_the_way": 2, "film's_change": {"furthest_move": "O by 2.05 Å", "move_over_0.5_Å": "6 O and 2 Zn", "bonds_broken": "2 Sn–O and 3 Zn–O", "bonds_made": "2 Sn–O and 3 Zn–O"}, "saddle": {"its_unstable_mode_moves_most": "O", "moving_O's_metals": "Sn at 1.89 Å (4 O), Zn at 1.92 Å (4 O)", "atoms_within_3.5_Å_of_the_moving_O_xyz": "O 0.00 0.00 0.00; Sn -0.09 -1.78 -0.64; Zn 0.29 1.85 -0.41; O 0.68 1.96 2.16; O -0.58 -2.72 1.10; O 2.40 -0.55 -1.73; Zn -0.85 0.93 2.81; O -2.42 0.24 1.90; Zn 3.03 -0.61 0.11; O -1.98 -2.19 -1.23; Zn -2.04 -1.65 1.94; Zn -2.58 1.86 0.76; O -1.44 2.93 -0.48; O 2.08 2.73 0.01; Sn -2.85 -0.45 -1.98", "imaginary_wavenumber_cm⁻¹": 85}, "end": {"metals_about_the_emptied_site": "Sn2Zn"}, "end_over_the_start_eV": {"r²SCAN": -0.19, "HSE06": -0.18, "DD-PBE0": -0.19, "HISS": -0.19, "HSE06, relaxed": -0.19}, "barrier_eV": {"r²SCAN": 0.42, "HSE06": 0.43, "DD-PBE0": 0.43, "HISS": 0.49, "HSE06, relaxed": 0.42}, "barrier's_range_across_methods": {"eV": 0.07, "percent_of_their_mean": 16}, "zero-point_change_eV": -0.02, "rates": {"100 °C": {"prefactor_THz": 17.0, "log10_of_the_rate_per_second": {"r²SCAN": 7.5, "HSE06": 7.5, "DD-PBE0": 7.4, "HISS": 6.6, "HSE06, relaxed": 7.6}, "range_in_decades": 1.0}, "250 °C": {"prefactor_THz": 16.0, "log10_of_the_rate_per_second": {"r²SCAN": 9.2, "HSE06": 9.1, "DD-PBE0": 9.0, "HISS": 8.5, "HSE06, relaxed": 9.2}, "range_in_decades": 0.7}, "400 °C": {"prefactor_THz": 16.0, "log10_of_the_rate_per_second": {"r²SCAN": 10.0, "HSE06": 10.0, "DD-PBE0": 10.0, "HISS": 9.5, "HSE06, relaxed": 10.1}, "range_in_decades": 0.5}}}, {"hop": "the vacancy moves", "saddles_on_the_way": 3, "at_the_highest": "a rearrangement on the way", "film's_change": {"furthest_move": "O by 2.31 Å", "move_over_0.5_Å": "7 O, 5 Zn and 2 Sn", "bonds_broken": "2 Sn–O and 8 Zn–O", "bonds_made": "5 Sn–O and 7 Zn–O"}, "saddle": {"its_unstable_mode_moves_most": "O", "moving_O's_metals": "Sn at 1.93 Å (4 O), Zn at 1.95 Å (4 O), Zn at 2.20 Å (4 O)", "atoms_within_3.5_Å_of_the_moving_O_xyz": "O 0.00 0.00 0.00; Sn -1.07 -1.17 -1.10; Zn 1.88 -0.03 -0.52; Zn -1.17 0.87 1.65; O -2.57 0.60 0.32; O -0.18 2.51 1.28; O 1.43 0.08 -2.49; O -1.68 -2.34 0.45; Zn -0.60 2.76 -0.84; O 2.63 1.22 0.72; O 2.51 -1.89 -1.03; O -0.10 -2.42 -2.33; O 1.76 -2.58 1.42; Sn -0.16 -3.07 1.61", "imaginary_wavenumber_cm⁻¹": 60}, "end": {"metals_about_the_emptied_site": "Zn3"}, "end_over_the_start_eV": {"r²SCAN": -1.37, "HSE06": -1.43, "DD-PBE0": -1.45, "HISS": -1.53, "HSE06, relaxed": -1.42}, "barrier_eV": {"r²SCAN": 0.53, "HSE06": 0.53, "DD-PBE0": 0.54, "HISS": 0.62, "HSE06, relaxed": 0.53}, "barrier's_range_across_methods": {"eV": 0.09, "percent_of_their_mean": 16}, "zero-point_change_eV": -0.01, "other_saddles_that_slow_it": [{"over_r²SCAN's_highest_eV": {"r²SCAN": -0.01, "HSE06": 0.02, "DD-PBE0": 0.02, "HISS": 0.03}, "imaginary_wavenumber_cm⁻¹": 42, "zero-point_change_eV": 0.0, "prefactor_THz": {"100 °C": 1.4, "250 °C": 1.3, "400 °C": 1.3}}], "rates": {"100 °C": {"prefactor_THz": 3.3, "log10_of_the_rate_per_second": {"r²SCAN": 4.9, "HSE06": 4.6, "DD-PBE0": 4.4, "HISS": 3.4, "HSE06, relaxed": 4.6}, "range_in_decades": 1.5}, "250 °C": {"prefactor_THz": 3.3, "log10_of_the_rate_per_second": {"r²SCAN": 6.9, "HSE06": 6.7, "DD-PBE0": 6.6, "HISS": 5.8, "HSE06, relaxed": 6.7}, "range_in_decades": 1.1}, "400 °C": {"prefactor_THz": 3.3, "log10_of_the_rate_per_second": {"r²SCAN": 8.0, "HSE06": 7.9, "DD-PBE0": 7.8, "HISS": 7.2, "HSE06, relaxed": 7.9}, "range_in_decades": 0.8}}, "notes": ["Its rates count the other saddle given too, while the barrier and the prefactor beside them are those of r²SCAN's highest alone. A height over it is from single points at both saddles, as the search left them, with spin tested only at a narrow gap. Relaxed HSE06 takes HSE06's."]}, {"hop": "the vacancy moves", "saddles_on_the_way": 2, "film's_change": {"furthest_move": "O by 1.62 Å", "move_over_0.5_Å": "5 O and 2 Zn", "bonds_broken": "2 Sn–O and 2 Zn–O", "bonds_made": "2 Sn–O and 3 Zn–O"}, "saddle": {"its_unstable_mode_moves_most": "O", "moving_O's_metals": "Sn at 1.99 Å (5 O), Zn at 2.08 Å (4 O)", "atoms_within_3.5_Å_of_the_moving_O_xyz": "O 0.00 0.00 0.00; Sn -1.68 -0.95 0.47; Zn 0.24 -0.75 -1.92; O -1.22 -1.98 -1.31; Sn 1.07 -1.91 1.73; Sn 0.01 2.77 -0.59; Zn 1.61 1.49 1.97; O 1.86 2.30 0.07; O -0.79 -2.65 1.24; O -0.15 2.63 1.73; O 1.99 -0.39 2.48; O -2.62 0.10 1.88; O 1.68 -0.20 -2.98", "imaginary_wavenumber_cm⁻¹": 157}, "end": {"metals_about_the_emptied_site": "Sn2Zn"}, "end_over_the_start_eV": {"r²SCAN": 0.24, "HSE06": 0.22, "DD-PBE0": 0.24, "HISS": 0.3}, "barrier_eV": {"r²SCAN": 0.7, "HSE06": 0.71, "DD-PBE0": 0.73, "HISS": 0.87, "HSE06, relaxed": 0.69}, "barrier's_range_across_methods": {"eV": 0.19, "percent_of_their_mean": 25}, "zero-point_change_eV": -0.03, "rates": {"100 °C": {"prefactor_THz": 70.0, "log10_of_the_rate_per_second": {"r²SCAN": 4.4, "HSE06": 4.2, "DD-PBE0": 3.9, "HISS": 2.0, "HSE06, relaxed": 4.5}, "range_in_decades": 2.5}, "250 °C": {"prefactor_THz": 65.0, "log10_of_the_rate_per_second": {"r²SCAN": 7.1, "HSE06": 6.9, "DD-PBE0": 6.7, "HISS": 5.4, "HSE06, relaxed": 7.2}, "range_in_decades": 1.8}, "400 °C": {"prefactor_THz": 63.0, "log10_of_the_rate_per_second": {"r²SCAN": 8.6, "HSE06": 8.5, "DD-PBE0": 8.3, "HISS": 7.3, "HSE06, relaxed": 8.6}, "range_in_decades": 1.4}}, "notes": ["At the end, relaxing in HSE06 led to another structure, with a move of 1.0 Å, so that has no value."]}]}, {"charge": "0", "start": {"vacant_O_site_in_the_perfect_film": {"its_metals_(and_how_many_O_each_has)": "Sn at 1.97 Å (5 O), Zn at 2.02 Å (4 O), Sn at 2.09 Å (6 O)", "Bader_charge_e": -1.26, "electron's_potential_energy_over_the_mean_at_O_eV": -0.49}, "trapped_electrons": {"of_the_highest_filled_level": "Sn with 3 O has 18% (and gains 0.95 e)"}}, "search": "13 relaxations at neighbouring places, 19 NEBs and 21 saddles", "ionising": "It can give electrons to the conduction band. In r²SCAN the lowest such way found has its top 1.02 eV over the start. That is only an upper bound, and has no rate, since the band lies well over its true edge at this k-point. That way is lower than any hop that was found at this charge, so in r²SCAN it would probably ionise first.", "hops": [{"hop": "the O about it rearrange, while its electrons stay on the same metal", "saddles_on_the_way": 3, "film's_change": {"furthest_move": "O by 3.09 Å", "move_over_0.5_Å": "4 O and 1 Zn", "bonds_broken": "2 Sn–O and 2 Zn–O", "bonds_made": "3 Sn–O and 2 Zn–O"}, "saddle": {"its_unstable_mode_moves_most": "O", "moving_O's_metals": "Zn at 1.94 Å (4 O), Zn at 2.05 Å (5 O), Sn at 2.16 Å (4 O)", "atoms_within_3.5_Å_of_the_moving_O_xyz": "O 0.00 0.00 0.00; Zn 0.68 1.61 -0.85; Zn -0.30 0.43 1.98; Sn 0.19 -1.74 -1.27; Zn -2.12 1.61 0.22; O 1.25 1.68 1.80; O -0.08 -2.84 0.54; O -2.27 -0.25 1.92; Zn -1.59 -2.10 1.53; O -1.05 2.75 -1.04; O -3.19 0.17 -0.88; Sn -2.27 -0.79 -2.43", "imaginary_wavenumber_cm⁻¹": 75}, "end": {"trapped_electrons": {"of_the_highest_filled_level": "Sn with 4 O has 24% (and gains 0.88 e), Zn with 4 O has 10% (and gains 0.16 e)", "closest_of_those_metals": "Sn–Zn at 2.75 Å, against 3.31 in the perfect film"}, "metals_about_the_emptied_site": "Sn2Zn"}, "end_over_the_start_eV": {"r²SCAN": 0.39, "HSE06": 0.36, "DD-PBE0": 0.38, "HISS": 0.53, "HSE06, relaxed": 0.34}, "barrier_eV": {"r²SCAN": 1.25, "HSE06": 1.52, "DD-PBE0": 1.57, "HISS": 1.98, "HSE06, relaxed": 1.51}, "barrier's_range_across_methods": {"eV": 0.73, "percent_of_their_mean": 47}, "zero-point_change_eV": -0.14, "other_saddles_that_slow_it": [{"over_r²SCAN's_highest_eV": {"r²SCAN": -0.11, "HSE06": -0.26, "DD-PBE0": -0.27, "HISS": -0.33}, "imaginary_wavenumber_cm⁻¹": 121, "zero-point_change_eV": -0.11, "prefactor_THz": {"100 °C": 1400.0, "250 °C": 970.0, "400 °C": 820.0}}], "rates": {"100 °C": {"prefactor_THz": 3200.0, "log10_of_the_rate_per_second": {"r²SCAN": -1.4, "HSE06": -5.0, "DD-PBE0": -5.6, "HISS": -11.3, "HSE06, relaxed": -4.9}, "range_in_decades": 9.9}, "250 °C": {"prefactor_THz": 2000.0, "log10_of_the_rate_per_second": {"r²SCAN": 3.2, "HSE06": 0.7, "DD-PBE0": 0.2, "HISS": -3.8, "HSE06, relaxed": 0.7}, "range_in_decades": 7.0}, "400 °C": {"prefactor_THz": 1600.0, "log10_of_the_rate_per_second": {"r²SCAN": 5.7, "HSE06": 3.8, "DD-PBE0": 3.5, "HISS": 0.4, "HSE06, relaxed": 3.9}, "range_in_decades": 5.4}}, "notes": ["Its prefactor is unusually large, as the modes are much softer at the saddle. The harmonic rate may be too high.", "Its rates count the other saddle given too, while the barrier and the prefactor beside them are those of r²SCAN's highest alone. A height over it is from single points at both saddles, as the search left them, with spin tested only at a narrow gap. Relaxed HSE06 takes HSE06's."]}, {"hop": "the vacancy moves", "saddles_on_the_way": 1, "film's_change": {"furthest_move": "O by 2.18 Å", "move_over_0.5_Å": "1 O", "bonds_broken": "1 Sn–O and 2 Zn–O", "bonds_made": "2 Sn–O and 1 Zn–O"}, "saddle": {"its_unstable_mode_moves_most": "O", "moving_O's_metals": "Zn at 2.02 Å (3 O), Sn at 2.05 Å (5 O), Sn at 2.30 Å (4 O)", "atoms_within_3.5_Å_of_the_moving_O_xyz": "O 0.00 0.00 0.00; Zn 0.22 -0.44 -1.96; Sn -1.84 -0.87 0.25; Sn 1.11 -1.45 1.41; O -1.34 -1.59 -1.67; O 1.57 2.61 -0.20; O -0.43 0.13 3.14; Zn 1.36 2.22 1.87; O -2.77 0.37 1.57; Sn -0.28 3.05 -1.05; O -1.52 -2.74 0.81; O -0.40 3.02 1.51", "imaginary_wavenumber_cm⁻¹": 254}, "end": {"trapped_electrons": {"of_the_highest_filled_level": "Sn with 4 O has 22% (and gains 0.90 e), Zn with 3 O has 12% (and gains 0.21 e)", "closest_of_those_metals": "Sn–Zn at 2.78 Å, against 3.30 in the perfect film"}, "metals_about_the_emptied_site": "Sn2Zn"}, "end_over_the_start_eV": {"r²SCAN": 1.26, "HSE06": 1.16, "DD-PBE0": 1.16, "HISS": 1.16, "HSE06, relaxed": 1.14}, "barrier_eV": {"r²SCAN": 1.92, "HSE06": 2.14, "DD-PBE0": 2.23, "HISS": 2.58, "HSE06, relaxed": 2.13}, "barrier's_range_across_methods": {"eV": 0.66, "percent_of_their_mean": 30}, "zero-point_change_eV": -0.07, "rates": {"100 °C": {"prefactor_THz": 1500.0, "log10_of_the_rate_per_second": {"HSE06": -13.7, "DD-PBE0": -14.9, "HISS": -19.7, "HSE06, relaxed": -13.6}, "range_in_decades": 6.1}, "250 °C": {"prefactor_THz": 1300.0, "log10_of_the_rate_per_second": {"HSE06": -5.5, "DD-PBE0": -6.4, "HISS": -9.8, "HSE06, relaxed": -5.4}, "range_in_decades": 4.3}, "400 °C": {"prefactor_THz": 1200.0, "log10_of_the_rate_per_second": {"HSE06": -0.9, "DD-PBE0": -1.6, "HISS": -4.2, "HSE06, relaxed": -0.9}, "range_in_decades": 3.4}}, "notes": ["At the saddle, in r²SCAN, the highest filled level lies over the conduction edge or within 0.3 eV of it, so in a larger cell the band may take its electrons.", "At the saddle, in DD-PBE0 and HISS, two electrons are unpaired, though the structure was found without spin.", "Its prefactor is unusually large, as the modes are much softer at the saddle. The harmonic rate may be too high."]}]}], "note_on_the_runs": "A run of rough relaxations has up to four, with the time of all and the steps of the longest.", "run_times": ["rough r²SCAN relaxations of a search, in our DFT code, 7 runs (154 atoms): 231 to 1,650 s each on 4 vCPUs (AMD EPYC, Intel Xeon).", "rough r²SCAN bands, with their saddles and descents, in our DFT code, 46 runs (154 atoms): 178 to 5,314 s each on 4 vCPUs (AMD EPYC, Intel Xeon).", "r²SCAN saddle search and single point, in our DFT code, 6 runs (154 atoms): 328 to 1,004 s each on 8 vCPUs (AMD EPYC, Intel Xeon).", "single points in HSE06, DD-PBE0, HISS, with the search for lower states, in our DFT code, 10 runs (154 atoms): 37 to 244 s each on one H100.", "HSE06 saddle search and single point, in our DFT code, 5 runs (154 atoms): 26 to 38 s each on one H100.", "r²SCAN relaxation and single point, in our DFT code, 5 runs (154 atoms): 208 to 717 s each on 8 vCPUs (AMD EPYC, Intel Xeon).", "HSE06 relaxation and single point, in our DFT code, 5 runs (154 atoms): 20 to 27 s each on one H100.", "the whole cell's rough r²SCAN force constants, by finite differences, in our DFT code, 9 runs (154 atoms): 129 to 185 s each on one H100.", "single points in r²SCAN, HSE06, DD-PBE0, HISS, with the search for lower states, in our DFT code, 4 runs (154 atoms): 37 to 57 s each on one H100."]}